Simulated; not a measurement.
{"reaction": "Ru(EtCp)(dmpd) + Si(OH)4 → Ru(OSi(OH)3)(EtCp) + Hdmpd", "site": "Si(OH)4 stands for a silanol, in a model with no Si–H. The surface is silica.", "what": "Exchange. It breaks Ru–C and H–O, and makes Ru–O and H–C.", "abbreviations": {"dmpd": "2,4-dimethylpentadienyl, C7H11", "Hdmpd": "2,4-dimethyl-1,3-pentadiene, C7H12", "EtCp": "ethylcyclopentadienyl, C7H9"}, "about": "In area-selective deposition, unwanted growth often starts at a few sites or flaws of the surface that should stay bare. This is one first reaction at such a site, of a precursor, a fragment of one, an inhibitor, a co-reactant or a by-product. The second reactant is a small molecule that stands for one site of a surface, and its other groups only cap the bonds that would go on into the solid. It's free in the gas, so it lacks the solid's stiffness, crowding and neighbouring sites, and a cap that bends round and binds can set a value or a trend. Each molecule is taken as a monomer, though some dimerise, as many of Al's do. The entropies and rates are those of two free molecules, so they don't give a chance of sticking to a surface. The reaction was listed by rule, so the same pair may react faster in another way, and its molecules may never have been made. A complex may be held by a cap, and needn't be the lowest. Formulas show which atoms were joined at the start, and no multiple bonds.", "method": {"program": "PySCF 2.15.1, in Gaussian basis sets with density fitting. Elements beyond Kr have scalar-relativistic core potentials, and lighter ones no relativity.", "search": "The learned potential OrbMol-v2 searched each molecule's shapes, conformers and spins. It sought the path from random guesses with the bonds half made, and by drawing the free molecules together, and followed each saddle down on both sides. Isomers of one complex are taken to interconvert freely.", "structures": "The lowest few forms of each molecule and the lowest path's saddles were relaxed in ωB97X-D3(BJ), in def2-TZVP with def2-SVP on C and H. So were that path's intermediates, and the reactants' complex and the deepest one where the potential binds them by over 34 kJ/mol, in one whole spin. That functional also gave the harmonic vibrations (by finite differences), the dipoles, the Mayer bond orders and the Hirshfeld charges, whose free atoms are spherical, spin-restricted Hartree–Fock ones.", "energies": "Single points on those structures in def2-TZVPD, with no counterpoise correction. ωB97M-V is the main method, and each molecule has the spin that is lowest in it. Open shells are unrestricted, and so is a singlet saddle, pair's complex or molecule with a partly filled d shell, where ωB97X-D3(BJ) finds that lower. Those states were tested for stability only in that functional, from which the others start. The d⁰ molecules of Cr, Ru and Os were tested too, unless a doubt says otherwise, but are taken as open shells only where all four functionals prefer that by 8 kJ/mol or more, since exact exchange favours it. Other singlet molecules are restricted and untested. r²SCAN has no exact exchange, and usually puts barriers too low. Spin–orbit coupling is left out, but for the levels of free O, OH and halogen atoms, which are from separate first-order PBE0 runs in our DFT code.", "thermal_terms": "Ideal gases at 1 bar, of rigid rotors with unscaled harmonic vibrations, each in one conformer. The entropy of modes under about 100 cm⁻¹ is damped by Grimme's formula. All the methods share these terms.", "rates": "Transition-state theory from the free reactants over each saddle, with Eckart's tunnelling. That is in series with their meeting, as hard spheres 5 Å across, and with the products' parting, by detailed balance with such a meeting (or for a single product, with its falling apart at kT/h). They're forward rates, in the limit of high pressure, with any complex in a steady state. An error of 10 kJ/mol changes one eightfold at 300 °C. The shared entropies' error can be tenfold too, and isn't in the spread."}, "known_errors": ["Against measurements on small molecules, ωB97M-V missed three of our five marks. Its reaction enthalpies are off by 7 kJ/mol on average (8%) in 27 cases with no transition metal, which passed, and by 20 (24%) in 14 with one, which missed. Its 16 rates of abstraction are off threefold on average, which passed. Its 12 other rates are off twentyfold, and their changes between like cases by 106%, which missed. The worst are its only two of transition metals: Ti(NMe2)4 with NH3 is ten million times too slow, for no known reason, and Fe(CO)4 with H2, which changes spin, 20,000 times too fast. Its 20 activation energies are off by 7 kJ/mol (42%), which missed. In that order CCSD(T), which lacks that Ti case, is off by 6%, 16%, elevenfold, eightfold and 21%. Four more cases have no calculated rate. Nearly all the rates are of silanes and germanes, and none is of Mo, W, Ru, Rh or Ir, nor of an exchange between centres, a silylation, an addition to an oxo or a transfer of O.", "In 47 random cases with a rate, most of them small, a separate search from other random starts gave one over ten times higher in 1 (2%), by 300,000 times, and over ten times lower in 2.", "DFT refines only the potential's lowest saddle for a stage, unless that fails. ", "No site's model was checked against a measurement on a surface. So a small difference between two sites may be chance."], "molecules": {"Ru(EtCp)(dmpd)": {"spin": "singlet", "reacting_bonds": ["Ru–C 2.13 Å, order 0.51; summed over that group's 5 donor atoms, 2.96"], "charges_e": ["Ru +0.34"], "dipole_D": 1.03, "symmetry_number": 1}, "Si(OH)4": {"spin": "singlet", "reacting_bonds": ["H–O 0.96 Å, order 0.94"], "dipole_D": 0.01, "symmetry_number": 2}, "Ru(OSi(OH)3)(EtCp)": {"spin": "singlet", "reacting_bonds": ["Ru–O 2.04 Å, order 0.49"], "charges_e": ["Ru +0.37"], "dipole_D": 1.57, "symmetry_number": 1}, "Hdmpd": {"spin": "singlet", "reacting_bonds": ["H–C 1.10 Å, order 0.96"], "dipole_D": 0.53, "symmetry_number": 1}}, "reaction_enthalpy_at_298_K_kJ_mol": {"ωB97M-V": 142.0, "PW6B95-D3(BJ)": 140.0, "PBE0-D3(BJ)": 154.5, "r²SCAN-D4": 146.9, "range": "14.5 kJ/mol, 10% of their mean size", "signs": "agree"}, "of_which_zero_point_kJ_mol": -3.1, "reaction_entropy_at_298_K_J_mol_K": 47.2, "ωB97M-V_reaction_free_energy_at_1_bar_kJ_mol": {"100 °C": 125.2, "200 °C": 121.8, "300 °C": 118.6, "400 °C": 115.7}, "paths": [{"whole_spin": "singlet", "tries": 224, "path": "The lowest that one search found. A lower one may exist.", "another_search": "Those tries were in two searches, and the other's path is 4.5 powers of ten slower at 300 °C in ωB97M-V.", "stages": [{"saddle_between": "the reactants' complex and the products' complex, by descents on the potential, whose saddle is like this one", "imaginary_mode_cm-1": "1396i", "enthalpy_over_the_free_reactants_at_298_K_kJ_mol": {"ωB97M-V": 68.1, "PW6B95-D3(BJ)": 65.4, "PBE0-D3(BJ)": 59.3, "r²SCAN-D4": 40.6, "range": "27.5 kJ/mol, 47% of their mean size", "signs": "agree"}, "of_which_zero_point_kJ_mol": -7.8, "entropy_at_298_K_J_mol_K": -193.3, "parting": ["Ru–C 2.12 Å, order 0.52; summed over that group's 5 donor atoms, 1.93", "H–O 1.22 Å, order 0.38"], "forming": ["Ru–O 2.14 Å, order 0.32", "H–C 1.38 Å, order 0.56"], "charge_on_the_first_reactants_atoms_e": 0.19, "structure_Å": "Ru 0.00 0.00 0.00; C 0.47 -1.63 1.34; H 1.15 -2.44 1.04; H -0.46 -1.98 1.78; C 1.10 -0.42 1.76; C 2.61 -0.32 1.80; H 2.96 -0.55 2.81; H 2.96 0.69 1.54; H 3.07 -1.04 1.11; C 0.34 0.77 2.06; H 0.93 1.69 2.04; C -1.00 0.95 2.52; C -1.92 -0.05 2.89; H -2.85 0.29 3.35; H -1.54 -1.01 3.25; C -1.51 2.37 2.49; H -1.66 2.73 3.52; H -2.49 2.41 1.99; H -0.83 3.05 1.97; C -2.88 1.59 -2.04; H -2.97 1.38 -0.96; H -3.87 1.48 -2.50; H -2.56 2.63 -2.17; C -1.89 0.62 -2.68; H -1.78 0.85 -3.76; H -2.29 -0.41 -2.64; C -0.52 0.64 -2.07; C 0.09 1.72 -1.39; H -0.35 2.70 -1.21; C 1.40 1.29 -0.95; H 2.12 1.90 -0.42; C 1.59 -0.05 -1.40; H 2.50 -0.65 -1.26; C 0.40 -0.47 -2.08; H 0.24 -1.42 -2.60; O -3.89 -1.82 -1.18; H -4.69 -1.43 -0.80; Si -2.63 -1.98 -0.15; O -3.12 -2.76 1.22; H -3.45 -3.66 1.10; O -1.53 -2.85 -0.99; H -0.64 -2.51 -0.82; O -2.03 -0.56 0.38; H -2.17 -0.34 1.57"}], "lowest_complexes_found": [{"what": "the reactants' complex", "enthalpy_over_the_free_reactants_at_298_K_kJ_mol": {"ωB97M-V": -39.2, "PW6B95-D3(BJ)": -39.6, "PBE0-D3(BJ)": -38.1, "r²SCAN-D4": -38.0, "range": "1.6 kJ/mol, 4% of their mean size", "signs": "agree"}, "entropy_at_298_K_J_mol_K": -177.9, "parting": ["Ru–C 2.14 Å, order 0.51; summed over that group's 5 donor atoms, 2.98", "H–O 0.98 Å, order 0.85"], "forming": ["Ru–O 3.55 Å, order 0.00", "H–C 2.36 Å, order 0.00"], "charge_on_the_first_reactants_atoms_e": 0.07}]}], "rates": {"°C": [100, 200, 300, 400], "log10_rate_constant_cm3_per_molecule_and_s": {"ωB97M-V": [-27.2, -24.1, -22.7, -21.7], "PW6B95-D3(BJ)": [-26.9, -23.8, -22.5, -21.5], "PBE0-D3(BJ)": [-28.9, -24.4, -22.0, -21.1], "r²SCAN-D4": [-27.8, -23.5, -20.9, -19.7], "range": [2.0, 0.9, 1.8, 2.0]}, "ωB97M-V_log10_chance_per_collision": [-17.6, -14.6, -13.2, -12.3], "ωB97M-V_limited_at_300_°C_by": "a saddle", "ωB97M-V_tunnelling_factor_at_the_highest_saddle": [1.0, 1.0, 1.0, 1.0]}, "doubts": ["Some of these results are doubtful; see the notes after them."], "notes_on_the_results": {"doubts": ["In the product the new group has bent back and binds the metal again (Ru–O 2.21 Å, order 0.24), which lowers its enthalpy and entropy. A surface may not allow that, unless it's by a neighbouring group of the site itself.", "On the potential the singlet saddle's descent towards the reactants stops in a strained form, about 31 kJ/mol over them. The way between the two wasn't sought, so the barrier may be higher."]}, "run_times": ["search over shapes, conformers and spins, with the learned potential OrbMol-v2, 2 runs (25 to 35 atoms): 177 to 311 s each on 16 vCPUs (AMD EPYC).", "ωB97X-D3(BJ) relaxations and vibrations, and single points in four functionals, in PySCF, 2 runs (25 to 35 atoms): 6,714 to 7,988 s each on 16 vCPUs (AMD EPYC).", "search over shapes, conformers and spins, with the learned potential OrbMol-v2, 2 runs (9 to 19 atoms): 23 to 59 s each on 4 vCPUs (AMD EPYC, Intel Xeon).", "ωB97X-D3(BJ) relaxations and vibrations, and single points in four functionals, in PySCF, 2 runs (9 to 19 atoms): 128 to 554 s each on 8 vCPUs (AMD EPYC).", "search for a reaction's path, with the learned potential OrbMol-v2 (44 atoms): 3,278 s on 16 vCPUs (AMD EPYC).", "ωB97X-D3(BJ) saddle search and vibrations, and single points in four functionals, in PySCF, 2 runs (44 atoms): 10,621 to 11,404 s each on 32 vCPUs (AMD EPYC).", "ωB97X-D3(BJ) relaxation of a complex, its vibrations, and single points in four functionals, in PySCF, 2 runs (44 atoms): 10,783 to 15,917 s each on 32 vCPUs (AMD EPYC).", "search for a reaction's path, with the learned potential OrbMol-v2 (44 atoms): 3,358 s on 32 vCPUs (AMD EPYC)."]}